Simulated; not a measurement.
{"formula": "Y7IrBr12", "space_group": "R-3", "property": "orbital make-up of the electronic states", "method": {"name": "r²SCAN+rVV10, with Löwdin's projections of the states", "program": "our DFT code", "known_error": "In our tests on 61 crystals, our DFT code and VASP agreed within 0.05 eV on a centre and 1 point on a share nine times in ten, but another choice of orbitals often changes a share by 10 to 60% of itself, and typically moves a centre by 0.1 eV, or by 0.3 for an early metal's d and 0.7 for a metal's p."}, "notes": ["Our DFT code projects the states on free atoms' orbitals, made orthogonal by Löwdin's method, and our own script averages over energy, so counts and shares are approximate.", "A shell's centre is the mean energy of the middle 80% of its filled states, over all its element's atoms, and its marks are the means around their 10% and 90% points. Its count includes its share of the bonds, so a formally empty shell has one too.", "Energies are from the valence-band top, and states are counted down to −12 eV, or −17 for Y 4d and Br 4p. A shell may have gaps between its marks, so its centre is a mean and needn't be a level. Weight in a distant band can pull a mark far out, and the centre too.", "The shares of the highest filled and the lowest empty state are means over any states that are degenerate with them. Those within 0.3 eV can differ, since a flatter band nearby can outweigh that state.", "The rest of the states lies in shells that aren't named, such as most elements' outer s, or in no orbital, as between the atoms. Most metals' empty p shells aren't projected on, so their neighbours' counts and shares take in part of that weight.", "The d shell of Y is wide enough to take in part of the neighbours' states, so its weight in the filled states can be too high.", "These states are calculated without spin–orbit coupling, which would split Br 4p and Ir 5d, and could mix or swap the make-up of the band edges.", "The remaining notes are on the crystal's structure and ground state.", "The ground state's two gaps alone don't show whether spin–orbit coupling has inverted the bands."], "caution": "The crystal's structure or ground state is in some doubt; see the notes after the results.", "structure": {"cell": {"a": 14.585, "c": 10.135}, "sites": [["Y", "3a", 0, 0, 0], ["Y", "18f", 0.0448, 0.1675, 0.3516], ["Ir", "3b", 0, 0, 0.5], ["Br", "18f", 0.018, 0.5871, 0.1596], ["Br", "18f", 0.0485, 0.1776, 0.8429]], "relaxed_in": "r²SCAN+rVV10", "starting_structure": "a guess, made by putting other elements into a known structure and scaling its cell"}, "values": {"filled_shells": {"Y 4d": {"electrons_per_atom": 1.8, "centre_eV": -3.27, "lower_mark_eV": -6.2, "upper_mark_eV": -0.1}, "Ir 5d": {"electrons_per_atom": 7.7, "centre_eV": -3.02, "lower_mark_eV": -3.2, "upper_mark_eV": -2.8}, "Br 4p": {"electrons_per_atom": 5.4, "centre_eV": -5.4, "lower_mark_eV": -6.4, "upper_mark_eV": -4.4}}, "shares_within_0.3_eV_of_the_valence_band_top_percent": {"Y 4d": 73, "Br 4p": 8, "the rest": 20}, "shares_within_0.3_eV_of_the_conduction_band_bottom_percent": {"Y 4d": 82, "Br 4p": 10, "Ir 5d": 2, "the rest": 7}, "shares_of_the_highest_filled_state_percent": {"Y 4d": 71, "Br 4p": 9, "the rest": 20}, "shares_of_the_lowest_empty_state_percent": {"Y 4d": 81, "Br 4p": 10, "the rest": 8}}, "ground_state": {"method": "r²SCAN+rVV10", "program": "our DFT code", "energy_above_hull_meV_per_atom": 3, "magnetic_order": "none"}, "notes_on_the_results": {"notes": ["The remaining notes are on the crystal's structure and ground state.", "In r²SCAN+rVV10, a gap as narrow as this crystal's is often half the real one, or less."]}, "run_times": {"this_property": ["Our DFT code, r²SCAN+rVV10 single point with density of states (20 atoms, 4×4×4 k-mesh, 7×7×7 k-mesh for the density of states): 79 s on 16 vCPUs (Intel Xeon)."]}}